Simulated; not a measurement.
{"formula": "LaAl7", "space_group": "Fm-3m", "property": "orbital make-up of the electronic states", "method": {"name": "r²SCAN, with Löwdin's projections of the states", "program": "our DFT code", "known_error": "In our tests on 61 crystals, our DFT code and VASP agreed within 0.05 eV on a centre and 1 point on a share nine times in ten, but another choice of orbitals often changes a share by 10 to 60% of itself, and typically moves a centre by 0.1 eV, or by 0.3 for an early metal's d and 0.7 for a metal's p."}, "notes": ["Our DFT code projects the states on free atoms' orbitals, made orthogonal by Löwdin's method, and our own script averages over energy, so counts and shares are approximate.", "A shell's centre is the mean energy of the middle 80% of its filled states, over all its element's atoms, and its marks are the means around their 10% and 90% points. Its count includes its share of the bonds, so a formally empty shell has one too.", "Energies are from the Fermi level, and states are counted down to −12 eV, or −17 for La 5d and Al 3p. A shell may have gaps between its marks, so its centre is a mean and needn't be a level. Weight in a distant band can pull a mark far out, and the centre too.", "Densities of states are of both spins, and are converged to about 5%, except beside narrow peaks and in dips. Those at the Fermi level are averaged over about 0.1 eV, so beside a steep edge they take in its tail.", "The rest of the states lies in shells that aren't named, such as most elements' outer s, or in no orbital, as between the atoms. Most metals' empty p shells aren't projected on, so their neighbours' counts and shares take in part of that weight.", "The d shell of La is wide enough to take in part of the neighbours' states, so its weight in the filled states and at the Fermi level can be too high.", "The f shell of La is empty in the free atom, so its count is mixed in from other states, and its weight in the filled states and at the Fermi level depends much on the projection."], "structure": {"cell": {"a": 8.506}, "sites": [["La", "4a", 0, 0, 0], ["Al", "4b", 0.5, 0.5, 0.5], ["Al", "24d", 0, 0.25, 0.25]], "relaxed_in": "r²SCAN", "starting_structure": "a guess, made by putting other elements into a known structure and scaling its cell"}, "values": {"filled_shells": {"La 5d": {"electrons_per_atom": 3.2, "centre_eV": -2.65, "lower_mark_eV": -6.1, "upper_mark_eV": -0.7}, "La 4f": {"electrons_per_atom": 0.2, "centre_eV": -1.45, "lower_mark_eV": -4.2, "upper_mark_eV": -0.1}, "Al 3p": {"electrons_per_atom": 1.9, "centre_eV": -3.75, "lower_mark_eV": -8.6, "upper_mark_eV": -0.8}}, "states_at_the_fermi_level_per_eV_per_atom": 0.63, "mean_states_per_eV_per_atom_in_ranges_from_the_fermi_level": {"−1.5 to 0 eV": 0.35, "−0.3 to 0 eV": 0.4, "0 to 0.3 eV": 0.54, "0 to 1.5 eV": 0.52}, "shares_at_the_fermi_level_percent": {"Al 3p": 53, "La 5d": 16, "La 4f": 4, "the rest": 27}, "states_at_the_fermi_level_per_eV_per_atom_of_its_element": {"La 5d": 0.78, "La 4f": 0.22, "Al 3p": 0.38}}, "ground_state": {"method": "r²SCAN", "program": "our DFT code", "energy_above_hull_meV_per_atom": 275, "magnetic_order": "none"}, "notes_on_the_results": {"notes": ["Within 1.5 eV of the Fermi level the density of states, per eV and atom and averaged over about 0.1 eV, is highest (0.69) at +1.10 eV. Within 1.5 eV of the Fermi level it is lowest (0.27) at −1.45 eV."]}, "run_times": {"this_property": ["Our DFT code, r²SCAN single point with density of states (8 atoms, 7×7×7 k-mesh, 14×14×14 k-mesh for the density of states): 10 s on 4 vCPUs (AMD EPYC)."]}}